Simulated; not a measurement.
{"series": "Paramagnetic pairs with F on a site of O in zircon, ZrSiO₄, at the charge 0", "what_changes": "its partner (a small v is a vacancy)", "about": "These values are gathered from the members' own records, and the series may have further members that aren't given here. A pair of members is compared in the methods that have both. The methods disagree on it if two put it in opposite orders, each by more than any stated margin, and it's otherwise too close to tell if one is within that margin. Signs are counted likewise. A percentage is null where the mean size is within the margin. Agreement between methods doesn't show that they're right.", "quantities": [{"quantity": "the principal hyperfine coupling of ¹⁷O, for the shell and along the axis where it's largest in HSE06, in MHz", "methods_and_checks": ["These are calculated by DFT in VASP, in HSE06, a dielectric-dependent PBE0, r²SCAN and PBEsol, all at HSE06's static structure, with no spin–orbit coupling. Even in the hybrids, a small isotropic part can be off by tens of per cent or more for that reason, as each record's tests on radicals show. Each cell has one k-point. For the same spin density a coupling goes as 1/S. Against measured couplings, HSE06's median error in size was 7% for nuclei other than transition-metal guests' own, which passed our check, and 39% for those, which missed it: d³ and d⁵ ions were too small, and the d⁷ and d⁸ ions of Co, Ni and Cu too large."], "members": [{"member": "v_O, S = 1/2", "note": "a small coupling of Zr is rough; the PAW file's error in its metal's a is large; never the lowest charge", "HSE06": -34.3, "DD-PBE0": -34.6, "r²SCAN": -36.7, "PBEsol": -31.5}, {"member": "v_Si, S = 1/2", "note": "a small coupling of Zr is rough", "HSE06": -217.0, "DD-PBE0": -218.0, "r²SCAN": -237.0, "PBEsol": -180.0}, {"member": "v_Zr, S = 1/2", "note": "a small coupling of Zr is rough; never the lowest charge", "HSE06": -303.0, "DD-PBE0": -305.0, "r²SCAN": -335.0, "PBEsol": -204.0}], "agreement": {"margin": 1.0, "all methods": {"on_each_member's_sign": {"agree": 3, "disagree": 0}, "on_each_pair's_order": {"agree": 3, "disagree": 0}}, "DD-PBE0 against HSE06": {"on_each_member's_sign": {"agree": 3, "disagree": 0}, "on_each_pair's_order": {"agree": 3, "disagree": 0}, "mean_difference": -1.1, "mean_absolute_difference_as_percent_of_the_mean_size": 0.6, "mean_absolute_difference_in_changes_between_members_as_percent_of_their_mean_size": 0.6}, "r²SCAN against HSE06": {"on_each_member's_sign": {"agree": 3, "disagree": 0}, "on_each_pair's_order": {"agree": 3, "disagree": 0}, "mean_difference": -18.1, "mean_absolute_difference_as_percent_of_the_mean_size": 9.8, "mean_absolute_difference_in_changes_between_members_as_percent_of_their_mean_size": 11.0}, "PBEsol against HSE06": {"on_each_member's_sign": {"agree": 3, "disagree": 0}, "on_each_pair's_order": {"agree": 3, "disagree": 0}, "mean_difference": 46.3, "mean_absolute_difference_as_percent_of_the_mean_size": 25.0, "mean_absolute_difference_in_changes_between_members_as_percent_of_their_mean_size": 35.8}}}, {"quantity": "the principal hyperfine coupling of ²⁹Si, for the shell and along the axis where it's largest in HSE06, in MHz", "methods_and_checks": ["These are calculated by DFT in VASP, in HSE06, a dielectric-dependent PBE0, r²SCAN and PBEsol, all at HSE06's static structure, with no spin–orbit coupling. Even in the hybrids, a small isotropic part can be off by tens of per cent or more for that reason, as each record's tests on radicals show. Each cell has one k-point. For the same spin density a coupling goes as 1/S. Against measured couplings, HSE06's median error in size was 7% for nuclei other than transition-metal guests' own, which passed our check, and 39% for those, which missed it: d³ and d⁵ ions were too small, and the d⁷ and d⁸ ions of Co, Ni and Cu too large."], "members": [{"member": "v_O, S = 1/2", "note": "a small coupling of Zr is rough; the PAW file's error in its metal's a is large; never the lowest charge", "HSE06": -85.2, "DD-PBE0": -84.7, "r²SCAN": -132.0, "PBEsol": -108.0}, {"member": "v_Si, S = 1/2", "note": "a small coupling of Zr is rough", "HSE06": 0.72, "DD-PBE0": 0.72, "r²SCAN": 0.86, "PBEsol": 0.85}, {"member": "v_Zr, S = 1/2", "note": "a small coupling of Zr is rough; never the lowest charge", "HSE06": 34.4, "DD-PBE0": 34.2, "r²SCAN": 36.0, "PBEsol": 30.2}], "agreement": {"margin": 1.0, "all methods": {"on_each_member's_sign": {"agree": 2, "disagree": 0, "too_close_to_tell": 1}, "on_each_pair's_order": {"agree": 3, "disagree": 0}}, "DD-PBE0 against HSE06": {"on_each_member's_sign": {"agree": 2, "disagree": 0, "too_close_to_tell": 1}, "on_each_pair's_order": {"agree": 3, "disagree": 0}, "mean_difference": 0.1, "mean_absolute_difference_as_percent_of_the_mean_size": 0.6, "mean_absolute_difference_in_changes_between_members_as_percent_of_their_mean_size": 0.6}, "r²SCAN against HSE06": {"on_each_member's_sign": {"agree": 2, "disagree": 0, "too_close_to_tell": 1}, "on_each_pair's_order": {"agree": 3, "disagree": 0}, "mean_difference": -15.0, "mean_absolute_difference_as_percent_of_the_mean_size": 40.3, "mean_absolute_difference_in_changes_between_members_as_percent_of_their_mean_size": 40.5}, "PBEsol against HSE06": {"on_each_member's_sign": {"agree": 2, "disagree": 0, "too_close_to_tell": 1}, "on_each_pair's_order": {"agree": 3, "disagree": 0}, "mean_difference": -8.96, "mean_absolute_difference_as_percent_of_the_mean_size": 22.5, "mean_absolute_difference_in_changes_between_members_as_percent_of_their_mean_size": 19.2}}}, {"quantity": "the principal hyperfine coupling of ⁹¹Zr, for the shell and along the axis where it's largest in HSE06, in MHz", "methods_and_checks": ["These are calculated by DFT in VASP, in HSE06, a dielectric-dependent PBE0, r²SCAN and PBEsol, all at HSE06's static structure, with no spin–orbit coupling. Even in the hybrids, a small isotropic part can be off by tens of per cent or more for that reason, as each record's tests on radicals show. Each cell has one k-point. For the same spin density a coupling goes as 1/S. Against measured couplings, HSE06's median error in size was 7% for nuclei other than transition-metal guests' own, which passed our check, and 39% for those, which missed it: d³ and d⁵ ions were too small, and the d⁷ and d⁸ ions of Co, Ni and Cu too large."], "members": [{"member": "v_O, S = 1/2", "note": "a small coupling of Zr is rough; the PAW file's error in its metal's a is large; never the lowest charge", "HSE06": -73.6, "DD-PBE0": -71.0, "r²SCAN": -66.9, "PBEsol": -68.6}, {"member": "v_Si, S = 1/2", "note": "a small coupling of Zr is rough", "HSE06": 4.62, "DD-PBE0": 4.46, "r²SCAN": 5.08, "PBEsol": 5.87}, {"member": "v_Zr, S = 1/2", "note": "a small coupling of Zr is rough; never the lowest charge", "HSE06": 7.47, "DD-PBE0": 7.86, "r²SCAN": 7.41, "PBEsol": 6.59}], "agreement": {"margin": 1.0, "all methods": {"on_each_member's_sign": {"agree": 3, "disagree": 0}, "on_each_pair's_order": {"agree": 2, "disagree": 0, "too_close_to_tell": 1}}, "DD-PBE0 against HSE06": {"on_each_member's_sign": {"agree": 3, "disagree": 0}, "on_each_pair's_order": {"agree": 3, "disagree": 0}, "mean_difference": 0.943, "mean_absolute_difference_as_percent_of_the_mean_size": 3.7, "mean_absolute_difference_in_changes_between_members_as_percent_of_their_mean_size": 3.4}, "r²SCAN against HSE06": {"on_each_member's_sign": {"agree": 3, "disagree": 0}, "on_each_pair's_order": {"agree": 3, "disagree": 0}, "mean_difference": 2.37, "mean_absolute_difference_as_percent_of_the_mean_size": 8.4, "mean_absolute_difference_in_changes_between_members_as_percent_of_their_mean_size": 8.3}, "PBEsol against HSE06": {"on_each_member's_sign": {"agree": 3, "disagree": 0}, "on_each_pair's_order": {"agree": 2, "disagree": 0, "too_close_to_tell": 1}, "mean_difference": 1.79, "mean_absolute_difference_as_percent_of_the_mean_size": 8.3, "mean_absolute_difference_in_changes_between_members_as_percent_of_their_mean_size": 7.3}}}]}